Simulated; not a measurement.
{"material": "P2₁/m TiS₃(001) on Fm-3m KH(110)", "family": "junctions of semiconductors and insulators", "design": {"substrate": "KH", "film": "TiS3", "fit": 1}, "method": "One abrupt interface between two stoichiometric slabs in vacuum, at 0 K, with the film strained to the substrate. Indices are on the axes of each space group's standard setting. Each crystal was relaxed beforehand in r²SCAN+rVV10 in VASP. The learned potential PET-MAD ranked its faces and endings, and with D3 chose the arrangement, and but for magnetic metals and some other magnets set the film's thinning and inner displacements and each slab's far face, which DFT holds as they are. r²SCAN+rVV10 in our DFT code (PAW, 480 eV, dipole correction) relaxed up to 6 Å on each side of the interface, and the same atoms of each slab alone, for up to three pairs of endings. The values are those of the pair with the highest work of separation less the cost of its two cuts, which is the potential's less what the bare slabs gain in DFT. Band edges are those of the unstrained bulk crystals in HSE06, plus any spin–orbit shift from r²SCAN in VASP, lined up by the atoms' potentials in each slab's middle, and followed to the interface along any field there.", "check_against_measurements": {"summary": "The valence offsets were compared with published measurements on 103 pairs, whatever face was measured, and the conduction offsets on 40, many of them derived from measured gaps. They were 0.91 and 0.93 eV off (root mean square). Half of the valence offsets were within 0.38 eV, but 19 missed by over 1 eV, and the worst by 3.9 eV. Sorted afterwards, those with a face that is said to be made neutral by a partly filled plane, or with a warning of a field, did no better than predicting no change, and those with a gap of over 6 eV were about 1.2 eV off. The work and the dipole are unchecked. About a fifth of the library was added after this comparison: most of its magnets, ordered alloys and semimetals, every crystal of over 24 atoms, and those with Pr, Nd or a noble gas.", "properties": {"valence offset": {"bar": "missed, with a mean error in a change of 0.92 eV, against a bar of 0.35 and 1.76 for predicting no change", "least_change_taken_as_resolved": "0.95 eV"}, "conduction offset": {"bar": "missed, with a mean error in a change of 0.70 eV, against a bar of 0.35 and 1.42 for predicting no change", "least_change_taken_as_resolved": "0.95 eV"}}}, "known_limit": "Our DFT code often warns that a k-mesh, which is shifted off Γ, lacks the crystal's symmetry. For 107 bulk crystals with that warning, the HSE06 gaps were within 0.1 eV of VASP's. Its effect on the slabs is untested.", "warnings": ["Nothing tests how far the two crystals would react in time, or whether this interface could be grown. Other faces, endings or oxygen contents can give very different values."], "substrate": {"formula": "KH", "space_group": "Fm-3m", "lattice_lengths_A": [5.623, 5.623, 5.623], "face": "(110)", "cells_in_the_ending": 1, "outer_planes_before_relaxing": "KH, KH at 2.0 Å", "on_the_relaxed_bare_face": "each element's outermost atom lies at a depth of 0.0 Å for K and 0.1 Å for H", "hse06_gap_eV": 4.51, "r2scan_rvv10_gap_without_spin_orbit_coupling_eV": 3.82, "spin_orbit_coupling_included": false, "bare_ionisation_energy_eV": 4.39, "bare_electron_affinity_eV": -0.12}, "film": {"formula": "TiS3", "space_group": "P2_1/m", "lattice_lengths_A": [4.988, 3.403, 8.81], "face": "(001)", "cells_in_the_ending": 1, "outer_planes_before_relaxing": "S₂, Ti at 1.5 Å, S at 2.4 Å", "on_the_relaxed_bare_face": "each element's outermost atom lies at a depth of 0.0 Å for S and 1.5 Å for Ti", "note": "The lattice lengths are the unstrained crystal's, and the bare levels the strained film's.", "hse06_gap_eV": 1.09, "r2scan_rvv10_gap_without_spin_orbit_coupling_eV": 0.49, "spin_orbit_coupling_included": false, "bare_ionisation_energy_eV": 5.86, "bare_electron_affinity_eV": 4.77}, "fit": "4 cells of TiS₃(001) on 3 of KH(110), with [010] along [1-1-2], in 67.1 Å² and 156 atoms; the film is strained by +1.2% and −2.4% in the plane and +0.4% along its normal", "values": {"valence_offset_eV": -0.13, "conduction_offset_eV": -3.55, "work_of_separation_J_per_m2": 0.3, "shortest_distance_across_A": 3.15, "interface_dipole_eV": 1.34, "alignment": "between types I and II, as the two valence edges are nearly level"}, "standard_errors": {}, "definitions": {"valence_offset_eV": "The film's valence edge less the substrate's.", "conduction_offset_eV": "The film's conduction edge less the substrate's.", "work_of_separation_J_per_m2": "The energy to part the interface into two relaxed slabs, with the film still strained.", "shortest_distance_across_A": "The shortest distance between an atom of the substrate and one of the film.", "interface_dipole_eV": "How far joining raises the film's levels against the substrate's, from where a common vacuum level puts them."}, "search": ["the learned potential PET-MAD, with D3's dispersion, relaxed 32 placings, and has a work of separation of 0.47 J/m² for this one", "KH ends, before relaxing and in one cell of its face, in KH, KH at 2.0 Å", "TiS₃ ends, before relaxing and in one cell of its face, in S₂, Ti at 1.5 Å, S at 2.4 Å"], "other_endings": [], "bonding": "shortest distance across 3.15 Å (S–H, the film's atom first); contacts within 1.17 times their covalent radii and 0.7 Å of both atoms' shortest: S–K 10.4 per nm² at 3.16–3.53 Å", "structure": {"cell_A": [[3.976, 5.623, 0.0], [-7.953, 5.623, 0.0], [0.0, 0.0, 57.6]], "symbols": "K H K H K H K H K H K H K H K H K H K H K H K H K H K H K H K H K H K H K H K H K H K H K H K H K H K H K H K H K H K H S S Ti S S Ti S S S S Ti S S Ti S S S S Ti S S Ti S S S S Ti S S Ti S S S S Ti S S Ti S S S S Ti S S Ti S S S S Ti S S Ti S S S S Ti S S Ti S S S S Ti S S Ti S S S S Ti S S Ti S S S S Ti S S Ti S S S S Ti S S Ti S S", "substrate_atoms": 60, "positions_from_the_learned_potential_A": [[-1.99, 8.44, 6.85], [-1.98, 5.62, 6.98], [-3.97, 5.63, 8.81], [-3.98, 8.44, 8.72], [-2.0, 8.43, 10.79], [-1.99, 5.62, 10.84], [-0.0, 5.62, 12.78], [-3.98, 8.44, 12.78], [-1.99, 8.44, 14.76], [-1.99, 5.62, 14.76], [-3.98, 5.62, 16.75], [-0.0, 8.44, 16.75], [-1.99, 8.44, 18.74], [-1.99, 5.62, 18.74], [-3.98, 5.62, 20.77], [-3.97, 8.43, 20.57], [-1.99, 8.41, 22.73], [-2.0, 5.61, 22.68], [-3.99, 5.55, 24.6], [-3.97, 8.42, 24.37], [-5.96, 8.44, 6.85], [-5.96, 5.62, 6.98], [-7.94, 5.63, 8.81], [-0.01, 2.81, 8.72], [1.97, 2.81, 10.79], [-5.96, 5.62, 10.84], [-3.98, 5.62, 12.78], [-0.0, 2.81, 12.78], [1.99, 2.81, 14.76], [-5.96, 5.62, 14.76], [-0.0, 0.0, 16.75], [-3.98, 8.44, 16.75], [1.99, 2.81, 18.74], [-5.96, 5.62, 18.74], [-7.94, 5.62, 20.77], [0.01, 2.81, 20.56], [-5.93, 8.46, 22.73], [-5.96, 5.62, 22.66], [0.06, 0.1, 24.61], [0.0, 2.86, 24.27], [-1.99, 2.81, 6.85], [1.99, 5.62, 6.98], [0.01, 5.63, 8.81], [-0.01, 8.44, 8.72], [-2.0, 2.81, 10.79], [1.99, 5.62, 10.84], [-3.98, 11.25, 12.78], [-0.0, 8.44, 12.78], [-1.99, 2.81, 14.76], [1.99, 5.62, 14.76], [0.0, 5.62, 16.75], [-0.0, 2.81, 16.75], [-1.99, 2.81, 18.74], [1.99, 5.62, 18.74], [0.01, 5.62, 20.84], [-0.0, 8.44, 20.56], [-1.97, 2.81, 22.68], [2.02, 5.63, 22.69], [0.02, 5.6, 24.79], [0.02, 8.37, 24.27], [-0.57, 1.67, 50.74], [-2.91, 3.29, 50.75], [-2.73, 5.29, 49.26], [-0.74, 3.88, 48.33], [-3.72, 3.88, 47.5], [-1.74, 2.47, 46.57], [-1.57, 4.48, 45.09], [0.08, 3.29, 45.07], [-3.64, 3.84, 42.0], [-1.99, 2.65, 41.99], [-1.82, 4.65, 40.5], [0.16, 3.24, 39.57], [-2.82, 3.24, 38.73], [-0.83, 1.83, 37.8], [-0.66, 3.84, 36.32], [-2.99, 5.46, 36.3], [-2.73, 3.2, 33.23], [-1.09, 2.01, 33.22], [-0.92, 4.01, 31.73], [-2.9, 5.41, 30.8], [-1.91, 2.6, 29.97], [-3.91, 4.0, 29.05], [0.2, 3.24, 27.62], [-2.14, 4.87, 27.45], [-4.55, 4.48, 50.74], [-6.88, 6.11, 50.75], [1.24, 2.48, 49.26], [-4.72, 6.69, 48.33], [0.25, 1.07, 47.5], [-5.71, 5.29, 46.57], [-5.54, 7.29, 45.09], [-3.9, 6.1, 45.07], [0.34, 1.03, 42.0], [-5.97, 5.46, 41.99], [-5.8, 7.46, 40.5], [-3.81, 6.05, 39.57], [-6.79, 6.05, 38.73], [-4.81, 4.65, 37.8], [-4.64, 6.65, 36.32], [0.98, 2.65, 36.3], [-6.71, 6.01, 33.23], [-5.06, 4.82, 33.22], [-4.89, 6.82, 31.73], [1.07, 2.59, 30.81], [-5.89, 5.41, 29.97], [0.07, 1.21, 29.05], [-3.78, 6.07, 27.68], [-6.14, 7.65, 27.44], [1.41, 4.48, 50.74], [-0.92, 6.11, 50.75], [-0.74, 8.1, 49.26], [1.25, 6.69, 48.33], [-1.73, 6.69, 47.5], [0.25, 5.29, 46.57], [0.42, 7.29, 45.09], [2.06, 6.1, 45.07], [-1.65, 6.65, 42.0], [-0.01, 5.46, 41.99], [0.16, 7.46, 40.5], [2.15, 6.05, 39.57], [-0.83, 6.05, 38.73], [1.16, 4.65, 37.8], [1.33, 6.65, 36.32], [-1.01, 8.27, 36.3], [-0.74, 6.01, 33.23], [0.9, 4.82, 33.22], [1.07, 6.82, 31.73], [-0.92, 8.24, 30.81], [0.07, 5.42, 29.97], [-1.9, 6.84, 29.06], [2.27, 5.98, 27.48], [-0.06, 7.61, 27.61], [-2.56, 7.29, 50.74], [-4.89, 8.92, 50.75], [3.23, 5.29, 49.26], [-2.73, 9.5, 48.33], [2.24, 3.88, 47.5], [-3.72, 8.1, 46.57], [-3.56, 10.1, 45.09], [-1.91, 8.91, 45.07], [2.33, 3.84, 42.0], [-3.98, 8.27, 41.99], [-3.81, 10.27, 40.5], [-1.82, 8.86, 39.57], [-4.81, 8.87, 38.73], [-2.82, 7.46, 37.8], [-2.65, 9.46, 36.32], [2.97, 5.46, 36.3], [-4.72, 8.82, 33.23], [-3.08, 7.63, 33.22], [-2.91, 9.63, 31.73], [3.05, 5.42, 30.8], [-3.9, 8.23, 29.98], [2.05, 3.99, 29.06], [-1.69, 8.8, 27.46], [-4.05, 10.4, 27.64]], "relaxed_positions_A": [[-1.99, 8.44, 6.85], [-1.98, 5.62, 6.98], [-3.97, 5.63, 8.81], [-3.98, 8.44, 8.72], [-2.0, 8.43, 10.79], [-1.99, 5.62, 10.84], [0.0, 5.62, 12.78], [-3.98, 8.44, 12.78], [-1.99, 8.44, 14.76], [-1.99, 5.62, 14.76], [-3.98, 5.62, 16.75], [0.0, 8.44, 16.75], [-1.99, 8.44, 18.74], [-1.99, 5.62, 18.74], [-3.97, 5.62, 20.7], [-3.97, 8.43, 20.69], [-1.98, 8.41, 22.7], [-1.96, 5.61, 22.75], [-3.99, 5.58, 24.54], [-3.97, 8.43, 24.49], [-5.96, 8.44, 6.85], [-5.96, 5.62, 6.98], [-7.94, 5.63, 8.81], [-0.01, 2.81, 8.72], [1.97, 2.81, 10.79], [-5.96, 5.62, 10.84], [-3.98, 5.62, 12.78], [0.0, 2.81, 12.78], [1.99, 2.81, 14.76], [-5.96, 5.62, 14.76], [0.0, 0.0, 16.75], [-3.98, 8.44, 16.75], [1.99, 2.81, 18.74], [-5.96, 5.62, 18.74], [-7.95, 5.62, 20.71], [0.0, 2.81, 20.69], [-5.95, 8.46, 22.7], [-5.95, 5.62, 22.7], [0.05, 0.05, 24.57], [0.02, 2.82, 24.49], [-1.99, 2.81, 6.85], [1.99, 5.62, 6.98], [0.01, 5.63, 8.81], [-0.01, 8.44, 8.72], [-2.0, 2.81, 10.79], [1.99, 5.62, 10.84], [-3.98, 11.25, 12.78], [0.0, 8.44, 12.78], [-1.99, 2.81, 14.76], [1.99, 5.62, 14.76], [0.0, 5.62, 16.75], [0.0, 2.81, 16.75], [-1.99, 2.81, 18.74], [1.99, 5.62, 18.74], [0.01, 5.62, 20.74], [0.0, 8.44, 20.7], [-1.98, 2.81, 22.7], [1.99, 5.63, 22.76], [0.02, 5.6, 24.75], [0.01, 8.41, 24.5], [-0.58, 1.67, 50.75], [-2.92, 3.3, 50.76], [-2.74, 5.3, 49.27], [-0.75, 3.88, 48.33], [-3.73, 3.88, 47.51], [-1.74, 2.48, 46.58], [-1.58, 4.48, 45.1], [0.07, 3.29, 45.07], [-3.65, 3.85, 42.01], [-2.0, 2.65, 42.0], [-1.83, 4.65, 40.51], [0.15, 3.24, 39.58], [-2.83, 3.25, 38.74], [-0.84, 1.84, 37.81], [-0.67, 3.84, 36.32], [-3.0, 5.47, 36.3], [-2.74, 3.2, 33.23], [-1.1, 2.01, 33.22], [-0.93, 4.01, 31.74], [-2.9, 5.42, 30.8], [-1.92, 2.61, 29.96], [-3.91, 4.0, 29.04], [0.19, 3.24, 27.61], [-2.15, 4.86, 27.43], [-4.56, 4.48, 50.75], [-6.89, 6.11, 50.76], [1.23, 2.48, 49.27], [-4.73, 6.7, 48.33], [0.24, 1.07, 47.51], [-5.72, 5.29, 46.58], [-5.55, 7.3, 45.1], [-3.91, 6.11, 45.07], [0.33, 1.03, 42.01], [-5.98, 5.47, 42.0], [-5.81, 7.47, 40.51], [-3.82, 6.06, 39.58], [-6.8, 6.06, 38.74], [-4.81, 4.65, 37.81], [-4.65, 6.65, 36.32], [0.97, 2.65, 36.3], [-6.72, 6.02, 33.23], [-5.07, 4.83, 33.22], [-4.9, 6.82, 31.74], [1.07, 2.6, 30.81], [-5.9, 5.42, 29.96], [0.07, 1.22, 29.03], [-3.78, 6.07, 27.66], [-6.14, 7.65, 27.43], [1.4, 4.48, 50.75], [-0.93, 6.11, 50.76], [-0.75, 8.11, 49.27], [1.24, 6.7, 48.33], [-1.74, 6.7, 47.51], [0.24, 5.29, 46.58], [0.41, 7.3, 45.1], [2.05, 6.11, 45.07], [-1.66, 6.66, 42.01], [-0.02, 5.47, 42.0], [0.15, 7.47, 40.51], [2.14, 6.06, 39.58], [-0.84, 6.06, 38.74], [1.15, 4.65, 37.81], [1.32, 6.65, 36.32], [-1.02, 8.28, 36.3], [-0.75, 6.02, 33.23], [0.89, 4.83, 33.22], [1.06, 6.82, 31.74], [-0.93, 8.24, 30.81], [0.07, 5.42, 29.96], [-1.91, 6.85, 29.04], [2.27, 5.99, 27.44], [-0.06, 7.61, 27.61], [-2.57, 7.29, 50.75], [-4.9, 8.92, 50.76], [3.22, 5.3, 49.27], [-2.74, 9.51, 48.33], [2.23, 3.88, 47.51], [-3.73, 8.1, 46.58], [-3.56, 10.11, 45.1], [-1.92, 8.92, 45.07], [2.32, 3.85, 42.01], [-3.99, 8.28, 42.0], [-3.82, 10.28, 40.51], [-1.83, 8.87, 39.58], [-4.82, 8.87, 38.74], [-2.83, 7.46, 37.81], [-2.66, 9.47, 36.32], [2.96, 5.47, 36.3], [-4.73, 8.83, 33.23], [-3.09, 7.64, 33.22], [-2.92, 9.64, 31.74], [3.04, 5.42, 30.8], [-3.91, 8.23, 29.97], [2.04, 3.99, 29.04], [-1.69, 8.81, 27.45], [-4.04, 10.39, 27.64]], "largest_force_eV_per_A": 0.027}, "run_times": ["structure search with the learned potential PET-MAD and D3 (156 atoms): 188 s on 16 vCPUs (AMD EPYC).", "r²SCAN+rVV10 potentials and edges of a bulk crystal in our DFT code, 2 runs (2 to 8 atoms): 4 to 6 s each on 16 vCPUs (AMD EPYC, Intel Xeon).", "HSE06 band edges of a bulk crystal in our DFT code, 2 runs (2 to 8 atoms): 4 to 6 s each on 16 vCPUs (AMD EPYC).", "r²SCAN+rVV10 relaxation of a slab in our DFT code, 3 runs (60 to 156 atoms): 18 to 695 s each on 16 vCPUs (AMD EPYC, Intel Xeon).", "r²SCAN+rVV10 single point of a slab in our DFT code, 3 runs (60 to 156 atoms): 33 to 264 s each on 16 vCPUs (Intel Xeon)."]}